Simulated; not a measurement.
{"film": "amorphous In–W oxide (In:W = 5:1)", "defect": "an oxygen vacancy", "series": "Oxygen vacancies in amorphous In–W oxide (In:W = 5:1), from site to site", "method": "Plane-wave PAW DFT in our DFT code, at the one k-point (¼, ¼, ¼) and at the film's own fixed lattice. r²SCAN found the structures, with the middle of a smooth cutoff at 330 eV in the searches and then at 540 eV. HSE06, DD-PBE0 and HISS are single points at those structures, at 510 eV. DD-PBE0 has 1/ε∞ = 0.258 of exact exchange, by the film's calculated ε∞, and HISS is a double range-separated hybrid. An even number of electrons was relaxed without spin, and then tested for a lower magnetic state in r²SCAN, but in the hybrids' single points only at saddles with a narrow gap, and where W has about a fifth or more of r²SCAN's highest filled level. \"HSE06, relaxed\" is no single point, but has each structure converged again in HSE06. At each charge DFT relaxed starting structures about the site, and for a full shell that stayed there a learned potential proposed more. The lowest form at the site was taken, which needn't be the lowest in the cell. Where hops were searched, it then settled, step by step, into any lower minimum that it reaches with its electrons kept, either over less than 0.2 eV or, if that minimum is no hop away, by a way no higher than its lowest hop. Values are for the settled form unless they say otherwise. No search was made for single electrons on one or two W ions, which r²SCAN may not hold. A vacancy lies at that O site of the perfect film which is left over when all O are matched to those by the least movement, so it can move while trapped electrons stay on some of the same metals. An ionised one often settles at another site, and its main level then includes that move. Annealing, which wasn't done, would let an ionised one find lower sites and the glass close up further about it, and so raise its levels. Where no other start held two electrons, some moved metals or an O by 1 to 3 Å to make room for them, and how fast such a form arises is unknown. A hop moves an O or H by over 1.5 Å to another site, or changes what an H is bonded to. It keeps any trapped electrons at every minimum and saddle on its way, and in r²SCAN has a barrier back of at least 0.15 eV. Its barrier is r²SCAN's highest saddle over the start, with no zero-point energy or correction for images. Where it has several, those within 0.1 eV of that one were tested too, and some lower ones, as where its prefactor is large. Its rate adds the waiting time over any of them that lengthens the wait by a quarter or more in some method. An untested one may still be the slowest. A rate is along that one way, and counts no time in any minimum but the start. A hop's end may fall further. A single hop may be undone, so these aren't the activation energies of diffusion. Climbing-image nudged elastic bands (NEBs) ran towards the likeliest neighbouring minima. A saddle was sought at each hump, and any that converged was relaxed down both sides, until saddles, or NEBs with no hump, joined the two ends, or a few rounds had run. The lowest hops found are given, with each sort of end in turn. Rates are from harmonic transition-state theory with quantum modes and no thermal expansion, times Skodje and Truhlar's tunnelling factor for a parabolic barrier. A prefactor is one saddle's rate divided by exp(−barrier/kT), so it includes the zero-point energy, which the barrier leaves out. Every method's rate has r²SCAN's prefactor, in which any other mode within 15 cm⁻¹ of zero counts as 15. The modes are the whole cell's, at the lower cutoff. Structures and charges are r²SCAN's. A metal counts as bonded to O and to H within 2.65 and 2.45 Å for In and 2.55 and 2.25 Å for W. A bond to O is broken or made if it passes that by 0.15 Å on both sides. Coordinates are in Å from the O, the vacant site, the H or the middle of two H.", "film's_making": "The film is modelled by 6 cubic and periodic cells of 165 atoms, with no surface and no hydrogen of their own. They're fully oxidised (In at +3, W at +6), so no cation dopes them, and they have no carriers. A learned potential cooled each from a melt, at 30 K/ps from 1,900 to 700 K, at no pressure. Its cations began mixed at random, and cells so small can't show whether they would separate. r²SCAN relaxed the cells to zero pressure, though a cube keeps a shear stress, mostly of 1 to 2 GPa, and aged them: it put a vacancy (neutral, and +2) or a proton at each O, or a hydride beside each metal atom, relaxed, undid that and relaxed again, and kept forms that were over 0.04 eV lower with no O–O or metal–metal bond. A wider search can still find lower ones. A sputtered or ALD film isn't made so, and its structure may differ.", "known_errors": "A random sample of defects was repeated, across some tens of amorphous oxides of In or Sn with various other cations. At the same structures, 55 r²SCAN barriers differed in VASP by 0.04 eV (root mean square; 5% of their mean). Against the RPA at the same structures, 227 barriers differed by 14% of their mean in r²SCAN, 8% in HSE06, 7% in DD-PBE0 and 18% in HISS (root mean squares). On average r²SCAN's were 7% lower, and HISS's 7% higher. The following tests are of the same methods in amorphous In–Ga–Zn oxides, and not in this film. At 34 sites r²SCAN's search was repeated with twice the effort and another seed. Of their 50 lowest barriers, 37 stayed within 0.05 eV. The rest moved by a median of 24%, and three several-fold, mostly as the defect began in another form. At the full cutoff and with opposite finite differences, 12 hops' r²SCAN prefactors moved by 0.08 of a decade (root mean square; 20%), but the harmonic approximation itself wasn't tested. Converged again in cells eight times as large, in r²SCAN at the lower cutoff, 61 barriers moved by 0.10 eV (root mean square; 12% of their mean), and most where the defect rearranges the film widely. Nine more had saddles whose filled level lay over r²SCAN's conduction edge or within 0.3 eV of it, and at least four of those ionised. Even with their electrons kept at the defect, the nine fell by 25% on average (17% in HSE06 at those structures), and two by over 75%. ", "lab_check": "Nothing that this method gives for defects in this film has been checked against measurements. Against six measured amorphous oxides with Sn or Mg, HSE06's gaps were on average 31% too narrow, and HISS's and DD-PBE0's 12 and 15% off (root mean squares). What follows is of the same method in oxides of In, Ga and Zn alone. We found no measured barrier or rate that is known to be this defect's, so these values are unchecked. Models of films' anneals and transistors' drift that were built on like calculations have missed their tests against measurements.", "cell": {"atoms": "In50 W10 O105", "side_Å": 13.11, "film's_density_g/cm³": 6.73}, "site": "cell 1, site 86 (In4), an O that was chosen at random, apart from its cell's others", "charges": [{"charge": "+2", "start": {"vacant_O_site_in_the_perfect_film,_which_isn't_the_chosen_one": {"its_metals_(and_how_many_O_each_has)": "In at 2.03 Å (6 O), In at 2.25 Å (6 O), In at 2.28 Å (6 O), In at 2.28 Å (6 O)", "Bader_charge_e": -1.27, "electron's_potential_energy_over_the_mean_at_O_eV": 0.45}}, "search": "19 relaxations at neighbouring places, 28 NEBs and 31 saddles", "hops": [{"hop": "the vacancy moves", "saddles_on_the_way": 2, "at_the_highest": "a rearrangement on the way", "film's_change": {"furthest_move": "O by 2.89 Å", "move_over_0.5_Å": "17 O, 8 In and 1 W", "bonds_broken": "12 In–O and 1 W–O", "bonds_made": "18 In–O"}, "saddle": {"its_unstable_mode_moves_most": "O", "moving_O's_metals": "In at 2.15 Å (6 O), In at 2.17 Å (6 O), In at 2.22 Å (5 O), In at 2.63 Å (6 O)", "atoms_within_3.5_Å_of_the_moving_O_xyz": "O 0.00 0.00 0.00; In -1.86 0.89 0.59; In 0.73 -1.69 -1.15; In 2.01 0.83 0.46; In 0.15 1.64 -2.05; In 0.16 -1.46 2.24; O 2.65 -0.70 -0.88; O -1.33 2.48 -0.78; O 0.27 -2.86 0.63; O 0.72 -0.27 -2.86; O 1.60 0.25 2.50; O -1.41 -0.14 2.65; O 1.46 2.59 -0.47; O -1.42 -2.34 -1.55; O -1.01 2.30 1.91", "imaginary_wavenumber_cm⁻¹": 55}, "end": {"metals_about_the_emptied_site": "In3"}, "end_over_the_start_eV": {"r²SCAN": 0.22, "HSE06": 0.55, "DD-PBE0": 0.55, "HISS": 0.92, "HSE06, relaxed": 0.5}, "barrier_eV": {"r²SCAN": 0.73, "HSE06": 0.98, "DD-PBE0": 0.97, "HISS": 1.29}, "barrier's_range_across_methods": {"eV": 0.57, "percent_of_their_mean": 57}, "zero-point_change_eV": -0.03, "rates": {"100 °C": {"prefactor_THz": 2.8, "log10_of_the_rate_per_second": {"r²SCAN": 2.6, "HSE06": -0.7, "DD-PBE0": -0.7, "HISS": -5.0}, "range_in_decades": 7.7}, "250 °C": {"prefactor_THz": 2.6, "log10_of_the_rate_per_second": {"r²SCAN": 5.4, "HSE06": 3.0, "DD-PBE0": 3.0, "HISS": 0.0}, "range_in_decades": 5.5}, "400 °C": {"prefactor_THz": 2.5, "log10_of_the_rate_per_second": {"r²SCAN": 7.0, "HSE06": 5.1, "DD-PBE0": 5.1, "HISS": 2.7}, "range_in_decades": 4.2}}, "notes": ["At the saddle, a run in relaxed HSE06 failed."]}, {"hop": "the vacancy moves", "saddles_on_the_way": 3, "film's_change": {"furthest_move": "O by 2.69 Å", "move_over_0.5_Å": "5 O and 4 In", "bonds_broken": "11 In–O", "bonds_made": "14 In–O"}, "saddle": {"its_unstable_mode_moves_most": "O", "moving_O's_metals": "In at 2.02 Å (4 O), In at 2.03 Å (5 O), In at 2.29 Å (6 O)", "atoms_within_3.5_Å_of_the_moving_O_xyz": "O 0.00 0.00 0.00; In 0.65 -1.56 1.10; In -0.36 1.97 0.37; In 0.48 0.08 -2.24; O -1.65 0.35 -2.04; O 0.78 2.15 -1.39; O -1.03 -2.58 0.25; In -2.43 -1.20 -0.83; O 0.12 -1.95 -2.51; O 0.97 -0.73 2.94; O 1.91 -2.59 -0.14; O 1.73 2.49 1.20; In 2.78 1.67 -0.49; O 2.67 0.20 -2.02; O -0.68 2.30 2.40", "imaginary_wavenumber_cm⁻¹": 50}, "end": {"metals_about_the_emptied_site": "In4"}, "end_over_the_start_eV": {"r²SCAN": 0.37, "HSE06": 0.43, "DD-PBE0": 0.43, "HISS": 0.57, "HSE06, relaxed": 0.42}, "barrier_eV": {"r²SCAN": 1.0, "HSE06": 1.16, "DD-PBE0": 1.16, "HISS": 1.38, "HSE06, relaxed": 1.13}, "barrier's_range_across_methods": {"eV": 0.38, "percent_of_their_mean": 32}, "zero-point_change_eV": 0.01, "rates": {"100 °C": {"prefactor_THz": 0.33, "log10_of_the_rate_per_second": {"r²SCAN": -2.0, "HSE06": -4.1, "DD-PBE0": -4.2, "HISS": -7.1, "HSE06, relaxed": -3.8}, "range_in_decades": 5.1}, "250 °C": {"prefactor_THz": 0.34, "log10_of_the_rate_per_second": {"r²SCAN": 1.9, "HSE06": 0.4, "DD-PBE0": 0.3, "HISS": -1.7, "HSE06, relaxed": 0.6}, "range_in_decades": 3.6}, "400 °C": {"prefactor_THz": 0.35, "log10_of_the_rate_per_second": {"r²SCAN": 4.0, "HSE06": 2.9, "DD-PBE0": 2.8, "HISS": 1.2, "HSE06, relaxed": 3.1}, "range_in_decades": 2.8}}}, {"hop": "the vacancy moves", "saddles_on_the_way": 4, "film's_change": {"furthest_move": "O by 3.29 Å", "move_over_0.5_Å": "6 O and 4 In", "bonds_broken": "9 In–O", "bonds_made": "13 In–O"}, "saddle": {"its_unstable_mode_moves_most": "O", "moving_O's_metals": "In at 1.99 Å (6 O), In at 2.01 Å (5 O)", "atoms_within_3.5_Å_of_the_moving_O_xyz": "O 0.00 0.00 0.00; In 0.10 1.98 -0.14; In -0.01 -1.99 0.32; O 2.20 1.38 -0.77; O -2.21 1.30 -1.03; O 2.20 -1.67 0.27; O 0.17 -1.52 2.40; O -2.23 -1.62 0.76; In 2.12 -0.30 1.92; O -2.27 1.15 1.86; In -2.82 -0.77 -1.21; In 2.95 -0.49 -1.48; In -1.78 -0.63 2.80", "imaginary_wavenumber_cm⁻¹": 162}, "end": {"metals_about_the_emptied_site": "In4"}, "end_over_the_start_eV": {"r²SCAN": 0.67, "HSE06": 0.9, "DD-PBE0": 0.9, "HISS": 1.13, "HSE06, relaxed": 0.91}, "barrier_eV": {"r²SCAN": 1.13, "HSE06": 1.31, "DD-PBE0": 1.31, "HISS": 1.48, "HSE06, relaxed": 1.31}, "barrier's_range_across_methods": {"eV": 0.34, "percent_of_their_mean": 26}, "zero-point_change_eV": 0.01, "rates": {"100 °C": {"prefactor_THz": 1.2, "log10_of_the_rate_per_second": {"r²SCAN": -3.2, "HSE06": -5.6, "DD-PBE0": -5.6, "HISS": -7.9, "HSE06, relaxed": -5.6}, "range_in_decades": 4.6}, "250 °C": {"prefactor_THz": 1.3, "log10_of_the_rate_per_second": {"r²SCAN": 1.2, "HSE06": -0.5, "DD-PBE0": -0.5, "HISS": -2.1, "HSE06, relaxed": -0.5}, "range_in_decades": 3.3}, "400 °C": {"prefactor_THz": 1.3, "log10_of_the_rate_per_second": {"r²SCAN": 3.6, "HSE06": 2.3, "DD-PBE0": 2.3, "HISS": 1.1, "HSE06, relaxed": 2.3}, "range_in_decades": 2.6}}}]}, {"charge": "0", "start": {"vacant_O_site_in_the_perfect_film": {"its_metals_(and_how_many_O_each_has)": "In at 2.04 Å (5 O), In at 2.13 Å (6 O), In at 2.23 Å (6 O), In at 2.28 Å (6 O)", "Bader_charge_e": -1.31, "electron's_potential_energy_over_the_mean_at_O_eV": 0.47}, "trapped_electrons": {"of_the_highest_filled_level": "In with 4 O has 19% (and gains 0.63 e), In with 5 O has 8% (and gains 0.25 e)", "closest_of_those_metals": "In–In at 2.98 Å, against 3.32 in the perfect film"}}, "search": "12 relaxations at neighbouring places, 11 NEBs and 13 saddles", "ionising": "It can give electrons to the conduction band. In r²SCAN the lowest such way found has its top 0.53 eV over the start. That is only an upper bound, and has no rate, since the band lies well over its true edge at this k-point.", "hops": [{"hop": "the vacancy moves", "saddles_on_the_way": 1, "film's_change": {"furthest_move": "O by 2.29 Å", "move_over_0.5_Å": "2 O and 2 In", "bonds_broken": "5 In–O", "bonds_made": "3 In–O"}, "saddle": {"its_unstable_mode_moves_most": "O", "moving_O's_metals": "In at 2.08 Å (5 O), In at 2.22 Å (4 O), In at 2.26 Å (6 O), In at 2.37 Å (4 O)", "atoms_within_3.5_Å_of_the_moving_O_xyz": "O 0.00 0.00 0.00; In 0.42 1.91 -0.71; In 1.73 -1.37 0.23; In -1.15 -0.84 -1.75; In -0.70 -1.16 1.94; O 0.29 -2.39 -1.04; O -0.22 0.78 -2.87; O -2.87 0.31 -1.02; O 2.52 -0.14 1.75; O 0.75 2.74 1.23; O -1.97 2.31 1.13; O -2.48 -0.20 2.30", "imaginary_wavenumber_cm⁻¹": 54}, "end": {"trapped_electrons": {"of_the_highest_filled_level": "In with 3 O has 23% (and gains 0.64 e), In with 4 O has 15% (and gains 0.39 e)", "closest_of_those_metals": "In–In at 2.80 Å, against 3.28 in the perfect film"}, "metals_about_the_emptied_site": "In4"}, "end_over_the_start_eV": {"r²SCAN": -0.26, "HSE06": -0.4, "DD-PBE0": -0.43, "HISS": -0.7, "HSE06, relaxed": -0.38}, "barrier_eV": {"r²SCAN": 0.28, "HSE06": 0.45, "DD-PBE0": 0.52, "HISS": 0.69, "HSE06, relaxed": 0.46}, "barrier's_range_across_methods": {"eV": 0.41, "percent_of_their_mean": 85}, "zero-point_change_eV": -0.03, "rates": {"100 °C": {"prefactor_THz": 23.0, "log10_of_the_rate_per_second": {"DD-PBE0": 6.3, "HISS": 4.1}, "range_in_decades": 2.3}, "250 °C": {"prefactor_THz": 22.0, "log10_of_the_rate_per_second": {"DD-PBE0": 8.3, "HISS": 6.7}, "range_in_decades": 1.6}, "400 °C": {"prefactor_THz": 21.0, "log10_of_the_rate_per_second": {"DD-PBE0": 9.4, "HISS": 8.2}, "range_in_decades": 1.3}}, "notes": ["At the saddle, in r²SCAN, HSE06 and relaxed HSE06, the highest filled level lies over the conduction edge or within 0.3 eV of it, so in a larger cell the band may take its electrons."]}], "notes": ["The search went on past any minimum in which its electrons stayed on the same two metals, or in the same lone pair of a Sn, Sb or Ge, and counted that as its own site."]}], "note_on_the_runs": "A run of rough relaxations has up to four, with the time of all and the steps of the longest.", "run_times": ["rough r²SCAN relaxations of a search, in our DFT code, 9 runs (164 atoms): 458 to 1,004 s each on 4 vCPUs (AMD EPYC, Intel Xeon).", "rough r²SCAN bands, with their saddles and descents, in our DFT code, 39 runs (164 atoms): 249 to 5,563 s each on 4 vCPUs (AMD EPYC, Intel Xeon).", "r²SCAN saddle search and single point, in our DFT code, 5 runs (164 atoms): 427 to 1,014 s each on 8 vCPUs (AMD EPYC, Intel Xeon).", "single points in HSE06, DD-PBE0, HISS, with the search for lower states, in our DFT code, 8 runs (164 atoms): 43 to 137 s each on one H100.", "r²SCAN relaxation and single point, in our DFT code, 4 runs (164 atoms): 331 to 536 s each on 8 vCPUs (AMD EPYC, Intel Xeon).", "HSE06 relaxation and single point, in our DFT code, 4 runs (164 atoms): 24 to 32 s each on one H100.", "the whole cell's rough r²SCAN force constants, by finite differences, in our DFT code, 7 runs (164 atoms): 162 to 198 s each on one H100.", "HSE06 saddle search and single point, in our DFT code, 3 runs (164 atoms): 37 to 41 s each on one H100.", "single points in r²SCAN, HSE06, DD-PBE0, HISS, with the search for lower states, in our DFT code, 2 runs (164 atoms): 47 to 68 s each on one H100."]}